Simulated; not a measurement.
{"formula": "Y3Ni2Si4", "space_group": "C2/m", "property": "plasma frequency and Fermi velocity", "method": {"name": "r²SCAN", "program": "The DFT code and BoltzTraP2 26.3.1", "known_error": "In our tests on 28 metals, its plasma frequencies missed the measured ones by 13% in the median and were mostly too high, most of all in the magnets Fe and FeSn, at 1.7 and 2.6 times the measured."}, "notes": ["BoltzTraP2 interpolated the bands from 988 irreducible k-points. The sums over the Fermi surface are at 300 K, without spin–orbit coupling. The plasma frequency is Drude's, unscreened. All electrons are taken to have one mean free path λ, which isn't calculated. Correlations that make electrons heavier are left out."], "caution": "The crystal's structure or ground state is in some doubt; see the notes after the results.", "structure": {"cell": {"a": 10.671, "b": 3.945, "c": 7.981, "beta": 99.78}, "sites": [["Y", "2a", 0, 0, 0], ["Y", "4i", 0.3364, 0, 0.3388], ["Ni", "4i", 0.3917, 0, 0.7213], ["Si", "4i", 0.0573, 0, 0.3822], ["Si", "4i", 0.2814, 0, 0.9318]], "relaxed_in": "r²SCAN", "starting_structure": "a guess, made by putting other elements into another crystal's structure, and relaxing or resizing it with learned potentials"}, "values": {"plasma_frequency_eV": 3.14, "rms_fermi_velocity_1e5_m_per_s": 4.06, "resistivity_times_mean_free_path_1e-16_ohm_m2": 21.9, "lowest_plasma_frequency_eV": 2.22, "highest_plasma_frequency_eV": 3.62, "resistivity_times_mean_free_path_along_best_axis_1e-16_ohm_m2": 17.0, "resistivity_times_mean_free_path_along_worst_axis_1e-16_ohm_m2": 38.8}, "ground_state": {"method": "r²SCAN", "program": "dft", "energy_above_hull_meV_per_atom": 6, "magnetic_order": "none"}, "notes_on_the_results": {"notes": ["The plasma frequency is 3.62 eV along b, 3.38 at 8° from [10−1] and 2.22 at 24° from [101], with a root mean square of 3.14. On their own k-mesh, these sums have 0.42 states per eV and atom at the Fermi level.", "The resistivity times λ is 17.0 × 10⁻¹⁶ Ω m² along b, 19.0 at 11° from [10−1] and 38.8 at 22° from the normal to the ab plane, with a harmonic mean of 21.9.", "The remaining notes are on the crystal's structure and ground state.", "Learned potentials relaxed some other structures of this formula and put them higher, and DFT didn't calculate them, so one may still be lower."]}, "run_times": {"this_property": ["r²SCAN single point with band energies, 5 runs (9 atoms, 300 k-points): from 9 s (bands at 132 k-points) to 19 s (bands at 988 k-points) on 16 vCPUs (AMD EPYC), summing to 66 s.", "BoltzTraP2, band interpolation and Boltzmann transport, 3 runs (9 atoms, 6 bands): from 3 s (132 irreducible k-points) to 7 s (988 irreducible k-points) on 4 vCPUs (AMD EPYC), summing to 14 s.", "Together these used 19 vCPU-minutes."]}}